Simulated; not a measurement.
{"formula": "Sr3LaRhO6", "space_group": "R-3c", "property": "surface energy and band edges", "of": {"face": "(1 0 -1 1)", "terminations": ["Sr, with O at 0.29 Å beneath it as cut", "O, with SrLa at 0.28 Å beneath it as cut"]}, "method": {"name": "r²SCAN on a slab", "program": "dft"}, "notes": ["The cut breaks 21.1 Sr–O (2.60 to 2.75 Å), 4.2 La–O (2.41 Å) and 2.1 Rh–O (2.10 Å) bonds per nm², for the two new faces together.", "The slab's two sides differ, so its energy and stress are their means, and any pair of numbers is in the order of the terminations.", "The slab is bare and stoichiometric. A learned potential (PET-OMat) chose its cut.", "The remaining notes are on the crystal's structure and ground state.", "In our tests on compounds of Rh, Ir, Pd, Pt or Au with oxygen or a halogen, the gap in r²SCAN was typically 30 to 50% narrower than HSE06's, which may itself be too wide."], "caution": "Some of these results are doubtful; see the notes after them.", "values": {"mean_surface_energy_J_per_m2": null, "ionisation_energy_eV": null, "electron_affinity_eV": null}, "structure": {"cell": {"a": 9.831, "c": 11.695}, "sites": [["Sr", "18e", 0.3714, 0, 0.25], ["La", "6a", 0, 0, 0.25], ["Rh", "6b", 0, 0, 0], ["O", "36f", 0.0263, 0.1853, 0.395]], "relaxed_in": "r²SCAN", "starting_structure": "a guess, made by putting other elements into another crystal's structure, and relaxing or resizing it with learned potentials", "slab": {"atoms": 66, "thickness_A": 20.6, "surface_cell": {"a": 6.89, "b": 6.89, "gamma": 91.1}}}, "ground_state": {"method": "r²SCAN", "program": "dft", "energy_above_hull_meV_per_atom": 0, "magnetic_order": "none"}, "notes_on_the_results": {"notes": ["As cut, the slab has an electric field inside, from a polar cut or from charge that passes between its sides, and it wasn't relaxed. Another termination of this face needn't have one. Such a field tilts a slab's levels, and makes its energy depend on its thickness. So its figures are unreliable, and none is given as a value."], "on_the_method": {"known_error": "None applies, since it gives no value."}}, "run_times": {"this_property": ["The learned potential PET-OMat, first guess at the structure, which DFT may not use (22 atoms): 10 s on 4 vCPUs (Intel Xeon).", "The learned potential PET-OMat, screening and relaxations of candidate slabs, 5 runs: from 53 s (at most 128 atoms, 1 face) to 5.1 min (at most 128 atoms, 12 faces) on 16 vCPUs, summing to 12 min.", "r²SCAN relaxation in a fixed cell, 6 runs (cell with vacuum): from 34 s (66 atoms, 6 k-points, 5 steps) to 3.8 min (132 atoms, 9 k-points, 7 steps) on 16 vCPUs, summing to 10 min.", "r²SCAN single point, 18 runs: from 16 s (44 atoms, 45 k-points) to 9.2 min (110 atoms, 36 k-points, cell with vacuum) on 16 vCPUs (Intel Xeon), summing to 42 min.", "r²SCAN single point, 4 runs (22 atoms): from 16 s (54 k-points) to 69 s (105 k-points) on 4 vCPUs (Intel Xeon), summing to 2.3 min.", "r²SCAN single point with band energies, 3 runs (cell with vacuum): from 2.4 min (110 atoms, 9 k-points, bands at 17 k-points) to 3.4 min (132 atoms, 9 k-points, bands at 14 k-points) on 16 vCPUs (Intel Xeon), summing to 8.6 min.", "r²SCAN single point with band energies, 2 runs (22 atoms, bands at 1 k-point): 16 s (3×3×3 k-mesh) and 19 s (32 k-points) on 4 vCPUs (Intel Xeon).", "HSE06 single point with band energies (22 atoms, 32 k-points, bands at 1 k-point): 45 s on 16 vCPUs (AMD EPYC).", "HSE06 single point, 3 runs (cell with vacuum): from 2.6 min (66 atoms, 4 k-points) to 8.3 min (88 atoms, 4 k-points) on 16 vCPUs (Intel Xeon), summing to 15 min.", "Together these used 24 vCPU-hours.", "These runs were for 6 cuts of its faces together."]}}